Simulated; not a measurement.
{"property": "local vibrational modes of a defect", "host": "α-Al₂O₃", "formula": "Al2O3", "defect": "a vacancy of Al paired with an interstitial H", "symbol": "v_Al–H_i", "charge": "-2", "space_group_of_the_host": "R-3c", "series": ["Local modes of an interstitial H paired with another defect, in α-Al₂O₃", "Local modes of v_Al–H_i in α-Al₂O₃, by charge", "Local modes of v_Al–H_i(-2) across hosts"], "method": "Every value is calculated by DFT, and not measured, in the plane-wave PAW program VASP 6.6.1, and is in the meta-GGA r²SCAN unless it's under another method's name. The cell has 80 sites, on the lattice of r²SCAN in our DFT code, with one mean-value k-point, a cutoff of 500 eV and the PAW files Al, H_GW and O_GW_new. Its charge has a uniform background, and its forces no correction for that. Each run began with a rough one in PBEsol, from neutral atoms, whose mismatch in charge can set off a BRMIX warning there. The form and spin that it starts from were the lowest at this charge in HSE06, in a search of many sites, shapes and spins in our DFT code, on an earlier build, in which this charge is stable for some Fermi levels. That leaves out states whose carrier spreads into the host's bands. Such a search misses a lower form in about 4% of cases. r²SCAN relaxed that start, and moved the light atom (H#1) by ±0.02 Å along three axes. The other force constants began as the perfect supercell's in r²SCAN, with guessed springs for new bonds. Those that a local mode needs were then calculated, by further moves along it, until at least 95% of it lay along calculated moves. That analysis is by our own code. To compare methods, the screened hybrid HSE06 and the GGAs PBEsol and RPBE were each set to relax the defect in that cell, and to move it there along the highest of those modes, up to three (only the highest of a degenerate set), allowing for a small change in their shape. All keep that one lattice. Each method's own would change its values. A stretch's anharmonic levels solve Schrödinger's equation on r²SCAN's curve along that mode alone. That leaves out its coupling to bends, rotation and the neighbours' own motion, which matters most for H between two atoms or in a strong hydrogen bond. There is no dispersion term, spin–orbit coupling, temperature or zero-point expansion of the lattice.", "lab_check": "For modes of H, r²SCAN passed a check against 43 measured lines, mostly stretches, in Si, Ge, III–V and II–VI compounds and oxides. Taking the anharmonic fundamental where one is given, it was 3.3% off on average and 12% at worst, and its changes between defects in one host were 15% off, with the right sign in all 61 that were over 3%. Ten of those stretches have only a harmonic value, which was 5% too high on average. With the same anharmonic shifts, HSE06 was about 4% off (mostly too high), PBEsol 6% (mostly too low) and RPBE 3%. Over both H and heavier atoms, 45 isotope shifts were 4.6% off. Most of the measured lines were read in abstracts, reviews and tables, and no mode in a gap of the host's bands was among them.", "known_error": "In 95 defects in oxides, nitrides and other crystals with wide gaps, a cell of about twice this size changed local modes by 0.5% on average and 2.6% at most, but for one that relaxed otherwise. A 2×2×2 k-mesh changed those of about 120 defects by 0.2% on average and 3% at most. Harder PAW files at 950 eV changed 115 defects' modes by 0.5% on average and 7% at most. Moving every atom changed three defects' by at most 0.2%. A mode near a band's edge can count as local in one cell and not in another, and one can be missed if it's weakly localised, above all in a gap, or if it lies mostly on a displaced neighbour. Under 1,000 cm⁻¹ HSE06's values, which come from its forces, are now and then rough. ", "definitions": "A local mode here lies outside the perfect crystal's phonon bands (over 1% above their top, or in a gap and 2.5% clear of them), and has at least 30% of its kinetic energy on the light atoms and their neighbours. The defect's other atoms may have modes of their own, which are given apart, and only where they were calculated and lie over 2% above the bands. The point group is that of the atoms within about 3 Å of the defect, to 0.05 Å. Modes that it makes degenerate are given as one, at their mean, since the cell's shape and its k-points can split them, and can lower the point group too. Wavenumbers are harmonic unless they're called anharmonic, and are for each element's commonest isotope. Whether a mode shows in infrared absorption or Raman scattering isn't calculated. A light atom's force constants and own wavenumbers are with every other atom held, along its three principal axes, and aren't lines of a spectrum. Its quartiles are those of the wavenumbers among which its kinetic energy along that axis is shared once all atoms move. Inside the host's bands these are rough, since they rest mostly on the perfect crystal's force constants, and are no sharp lines. A small v is a vacancy.", "structure_in_r²SCAN": {"shape": "One H lies between the sites, with 1 O at 0.99 Å. A 6-fold site of Al is empty, 1.03 Å from the H.", "point_group": "C1", "atoms_Å": {"H#1": "0.000 0.000 0.000", "O#2": "-0.566 -0.802 0.094", "O#3": "2.092 0.437 0.122"}, "largest_force_left_eV/Å": 0.004}, "electrons_in_r²SCAN": {"net_spin_μB": 0, "least_gap_within_one_spin_at_the_k_point_eV": 7.42, "energies_of_other_net_spins_above_it_unrelaxed_eV": {"2 μB": 7.62}}, "top_of_the_host's_phonon_bands_in_r²SCAN": "877 cm⁻¹, from the force constants of a perfect cell of 190 sites. Those lack the long-range field of the longest longitudinal optical waves, which may lie higher, or in a gap. Without that field a gap among the optical bands can also close, and a mode in it then isn't listed.", "local_modes": [{"r²SCAN_wavenumber_cm⁻¹": 3380, "degeneracy": 1, "lies": "285% above the host's phonon bands", "motion": "It mainly stretches O#2–H#1.", "shares_of_its_kinetic_energy": {"H#1": 0.94, "O#2": 0.06}, "moves_for_a_longest_of_1": {"H#1": "0.57 0.82 -0.10", "O#2": "-0.04 -0.05 0.01"}, "changes_of_bonds_with_those_moves": {"H#1–O#2": 1.06}, "direction_of_H#1's_move": "84° from the c axis", "isotopes_in_r²SCAN": [{"change": "D in place of H at H#1", "wavenumber_cm⁻¹": 2462, "shift_cm⁻¹": -918.3, "ratio_of_H's_to_D's": 1.373}, {"change": "¹⁸O in place of ¹⁶O at O#2", "wavenumber_cm⁻¹": 3369, "shift_cm⁻¹": -11.0}], "anharmonic_in_r²SCAN": {"fundamental_cm⁻¹": 3161, "change_from_the_harmonic_%": -6.5, "first_overtone_cm⁻¹": 6084, "fundamental_with_D_cm⁻¹": 2347, "ratio_of_H's_to_D's": 1.347, "change_in_O#2–H#1_in_Å_and_energy_in_eV": ["-0.261 2.848", "-0.131 0.478", "0.000 0.000", "0.131 0.247", "0.261 0.729", "0.392 1.216", "0.522 1.617"]}, "by_method_cm⁻¹": {"r²SCAN": 3380, "HSE06": 3472, "PBEsol": 3166, "RPBE": 3290}, "methods'_range_as_%_of_their_mean": 9.2}, {"r²SCAN_wavenumber_cm⁻¹": 1071, "degeneracy": 1, "lies": "22% above the host's phonon bands", "motion": "H#1 moves across its bond to O#2: a bend, or wag.", "shares_of_its_kinetic_energy": {"H#1": 0.86, "O#2": 0.08}, "moves_for_a_longest_of_1": {"H#1": "0.58 -0.31 0.75", "O#2": "-0.05 0.03 -0.05"}, "direction_of_H#1's_move": "41° from the c axis", "isotopes_in_r²SCAN": [{"change": "D in place of H at H#1", "no_value": "It then mixes with other modes, or no longer counts as local."}, {"change": "¹⁸O in place of ¹⁶O at O#2", "wavenumber_cm⁻¹": 1066, "shift_cm⁻¹": -4.4}], "by_method_cm⁻¹": {"r²SCAN": 1071, "HSE06": 1068, "PBEsol": 1037, "RPBE": 1049}, "methods'_range_as_%_of_their_mean": 3.2}, {"r²SCAN_wavenumber_cm⁻¹": 934, "degeneracy": 1, "lies": "6% above the host's phonon bands", "motion": "H#1 moves across its bond to O#2: a bend, or wag.", "shares_of_its_kinetic_energy": {"H#1": 0.65, "O#2": 0.08, "O#3": 0.05}, "moves_for_a_longest_of_1": {"H#1": "-0.53 0.45 0.72", "O#2": "0.05 -0.05 -0.05", "O#3": "-0.02 -0.05 -0.04"}, "direction_of_H#1's_move": "44° from the c axis", "isotopes_in_r²SCAN": [{"change": "D in place of H at H#1", "no_value": "It then mixes with other modes, or no longer counts as local."}], "by_method_cm⁻¹": {"r²SCAN": 934, "HSE06": 932, "PBEsol": 903, "RPBE": 917}, "methods'_range_as_%_of_their_mean": 3.3}], "light_atoms_in_r²SCAN": [{"atom": "H#1", "neighbours_Å": {"O#2": 0.987}, "nearest_N_O_or_F_that_it_faces": "O#3, at 2.14 Å from it and 2.93 Å from O#2, with an angle of 136° at the H", "principal_axes": [{"axis": "-0.57 -0.82 0.10", "force_constant_eV/Å²": 39.9, "own_wavenumber_cm⁻¹": 3281, "quartiles_cm⁻¹": [3380, 3380, 3380]}, {"axis": "0.53 -0.27 0.80", "force_constant_eV/Å²": 3.85, "own_wavenumber_cm⁻¹": 1020, "quartiles_cm⁻¹": [1070, 1070, 1070]}, {"axis": "-0.63 0.51 0.59", "force_constant_eV/Å²": 2.67, "own_wavenumber_cm⁻¹": 849, "quartiles_cm⁻¹": [800, 930, 930]}], "harmonic_zero_point_energy_saved_by_D_meV": 91}], "bonds_by_method_Å": {"H#1–O#2": {"r²SCAN": 0.987, "HSE06": 0.982, "PBEsol": 1.005, "RPBE": 0.993}, "H#1···O#3": {"r²SCAN": 2.14, "HSE06": 2.148, "PBEsol": 2.091, "RPBE": 2.09}}, "host_crystal": {"primitive_cell_Å": ["-4.7596 0.0000 0.0000", "2.3798 -4.1219 0.0000", "-2.3798 1.3740 4.3321"], "supercell_matrices": {"80 sites": [[-2, -2, 0], [-2, 0, 0], [0, 0, -2]]}}, "run_times": ["r²SCAN relaxation, force constants and local modes, in VASP, in the small cell (80 atoms): 1,853 s on 16 vCPUs (AMD EPYC).", "HSE06 relaxation and displacements, in VASP, in the small cell (80 atoms): 1,643 s on 16 vCPUs (AMD EPYC).", "PBEsol relaxation and displacements, in VASP, in the small cell (80 atoms): 257 s on 16 vCPUs (AMD EPYC).", "RPBE relaxation and displacements, in VASP, in the small cell (80 atoms): 296 s on 16 vCPUs (AMD EPYC).", "r²SCAN single point at another spin, in VASP, in the small cell (80 atoms): 185 s on 16 vCPUs (AMD EPYC)."]}